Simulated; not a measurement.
{"material": "P6₃/mmc Ti₂GaC(0001) on Pca2₁ ZrO₂(100)", "family": "metals on semiconductors and insulators", "design": {"substrate": "ZrO2 Pca2_1", "film": "Ti2GaC", "fit": 1}, "method": "One abrupt interface between two stoichiometric slabs in vacuum, at 0 K, with the film strained to the substrate. Indices are on the axes of each space group's standard setting. Each crystal was relaxed beforehand in r²SCAN+rVV10 in VASP. The learned potential PET-MAD ranked its faces and endings, and with D3 chose the arrangement, and but for magnetic metals and some other magnets set the film's thinning and inner displacements and each slab's far face, which DFT holds as they are. r²SCAN+rVV10 in our DFT code (PAW, 480 eV, dipole correction) relaxed up to 6 Å on each side of the interface, and the same atoms of each slab alone, for up to three pairs of endings. The values are those of the pair with the highest work of separation less the cost of its two cuts, which is the potential's less what the bare slabs gain in DFT. Band edges are those of the unstrained bulk crystals in HSE06, plus any spin–orbit shift from r²SCAN in VASP, lined up by the atoms' potentials in each slab's middle, and followed to the interface along any field there.", "check_against_measurements": {"summary": "The barriers were compared with published measurements on 249 pairs, whatever face was measured and with a pair's two barriers related by its measured gap, and were 0.45 eV off for electrons and 0.53 for holes (root mean square), with the largest misses on wide gaps. Their differences between two substrates under one metal beat predicting none, though for electrons only narrowly without the gaps of over 5 eV, but those between two metals on one substrate didn't: they were 0.44 eV off against 0.38, though 70% of those measured at 0.2 eV or more had the right sign. The works were compared with those of 62 pairs, mostly from liquid drops on ceramics or glass and then raised by 28% (the median by which the solid metals' calculated surface energies exceed their liquids' measured surface tensions), and were 0.76 J/m² too high on average, most of all on nitrides, SiC and diamond, and their differences were worse than predicting none (1.04 against 0.54 J/m²). The dipole is unchecked. Where two metals' barriers were calculated to differ by 0.65 eV or more, the measured difference was typically a third of that, so a ranking of metals is the calculation's, and may not hold in real contacts. The 25 electron barriers that were calculated at 0.6 eV or less, with 1.5 eV or more for holes, were 0.5 eV too low on average. About a fifth of the library was added after this comparison: most of its magnets, ordered alloys and semimetals, every crystal of over 24 atoms, and those with Pr, Nd or a noble gas. Eleven electron barriers with those metals, seven of them Cr's, were then 0.77 eV off, or 0.43 without Cr on BN, which was 2.2 eV too low. Three more were stopped unfinished.", "properties": {"electron barrier": {"bar": "missed, with an error in a change of substrate of 0.63 eV, against a bar of 0.40 and 1.31 for predicting no change", "least_change_taken_as_resolved": "0.65 eV"}, "hole barrier": {"bar": "missed, with an error in a change of substrate of 0.80 eV, against a bar of 0.40 and 1.71 for predicting no change", "least_change_taken_as_resolved": "0.8 eV"}}, "failed": {"a barrier's change between two metals on one substrate": "an error of 0.44 eV, against a bar of 0.40 and 0.38 for predicting no change", "work of separation": "an error in a change of 1.04 J/m², against a bar of 0.45 and 0.54 for predicting no change"}}, "known_limit": "Against measurements of liquid metals on crystals with a gap, this method's works of separation did worse than predicting no change. They are those of ideal, clean faces, and can be many times the measured ones, above all on diamond, SiC and nitrides.", "warnings": ["Nothing tests how far the two crystals would react in time, or whether this interface could be grown. Other faces, endings or oxygen contents can give very different values."], "caution": "Some of these results are doubtful; see the notes after them.", "substrate": {"formula": "ZrO2", "space_group": "Pca2_1", "lattice_lengths_A": [5.272, 5.064, 5.085], "face": "(100)", "cells_in_the_ending": 1, "outer_planes_before_relaxing": "O, O at 0.5 Å, Zr at 1.1 Å, Zr at 1.4 Å (the cut goes through a plane of O₂, and leaves it partly filled, with O)", "on_the_relaxed_bare_face": "each element's outermost atom lies at a depth of 0.0 Å for O and 0.9 Å for Zr", "hse06_gap_eV": 5.5, "r2scan_rvv10_gap_without_spin_orbit_coupling_eV": 4.39, "spin_orbit_coupling_included": true, "bare_ionisation_energy_eV": 8.54, "bare_electron_affinity_eV": 3.04}, "film": {"formula": "Ti2GaC", "space_group": "P6_3/mmc", "lattice_lengths_A": [3.064, 3.064, 13.316], "face": "(0001)", "cells_in_the_ending": 1, "outer_planes_before_relaxing": "Ti, C at 1.1 Å, Ti at 2.3 Å", "on_the_relaxed_bare_face": "each element's outermost atom lies at a depth of 0.0 Å for Ti, 1.2 Å for C and 4.5 Å for Ga", "note": "The lattice lengths are the unstrained crystal's, and the bare levels the strained film's.", "bare_work_function_eV": 4.77}, "fit": "10 cells of Ti₂GaC(0001) on 3 of ZrO₂(100), with [1-100] along [001], in 77.3 Å² and 206 atoms; the film is strained by −0.8% and −4.2% in the plane and +1.4% along its normal", "values": {"electron_barrier_eV": 0.81, "hole_barrier_eV": 4.69, "work_of_separation_J_per_m2": 3.44, "shortest_distance_across_A": 2.03, "interface_dipole_eV": 0.93}, "standard_errors": {}, "definitions": {"electron_barrier_eV": "The substrate's conduction edge less the Fermi level.", "hole_barrier_eV": "The Fermi level less the substrate's valence edge.", "work_of_separation_J_per_m2": "The energy to part the interface into two relaxed slabs, with the film still strained.", "shortest_distance_across_A": "The shortest distance between an atom of the substrate and one of the film.", "interface_dipole_eV": "How far joining raises the film's levels against the substrate's, from where a common vacuum level puts them."}, "search": ["the learned potential PET-MAD, with D3's dispersion, relaxed 32 placings of 2 pairs of endings, and has a work of separation of 3.86 J/m² for this one", "ZrO₂ ends, before relaxing and in one cell of its face, in O, O at 0.5 Å, Zr at 1.1 Å, Zr at 1.4 Å (the cut goes through a plane of O₂, and leaves it partly filled, with O)", "Ti₂GaC ends, before relaxing and in one cell of its face, in Ti, C at 1.1 Å, Ti at 2.3 Å"], "other_endings": [], "bonding": "shortest distance across 2.03 Å (Ti–O, the film's atom first); contacts within 1.17 times their covalent radii and 0.7 Å of both atoms' shortest: Ti–O 23.3 per nm² at 2.03–2.37 Å", "structure": {"cell_A": [[0.0, 5.085, 0.0], [-15.192, 0.0, 0.0], [0.0, 0.0, 44.8]], "symbols": "O O Zr Zr O O O O Zr Zr O O O O Zr Zr O O O O Zr Zr O O O O Zr Zr O O O O Zr Zr O O O O Zr Zr O O O O Zr Zr O O O O Zr Zr O O O O Zr Zr O O O O Zr Zr O O O O Zr Zr O O O O Zr Zr O O O O Zr Zr O O O O Zr Zr O O O O Zr Zr O O O O Zr Zr O O O O Zr Zr O O O O Zr Zr O O O O Zr Zr O O O O Zr Zr O O Ga Ti C Ti Ga Ti C Ti Ga Ti C Ti Ga Ti C Ti Ga Ti C Ti Ga Ti C Ti Ga Ti C Ti Ga Ti C Ti Ga Ti C Ti Ga Ti C Ti Ga Ti C Ti Ga Ti C Ti Ga Ti C Ti Ga Ti C Ti Ga Ti C Ti Ga Ti C Ti Ga Ti C Ti Ga Ti C Ti Ga Ti C Ti Ga Ti C Ti", "substrate_atoms": 126, "positions_from_the_learned_potential_A": [[-5.04, 3.84, 7.05], [-7.62, 1.14, 7.24], [-8.91, 2.55, 8.0], [-6.3, 5.04, 8.16], [-7.39, 3.48, 8.86], [-10.03, 1.27, 9.11], [-10.02, 3.8, 9.65], [-7.36, 0.86, 9.98], [-6.28, 2.54, 10.6], [-8.94, 5.06, 10.89], [-7.92, 3.31, 11.48], [-5.24, 1.26, 11.9], [-5.25, 3.8, 12.22], [-7.95, 0.71, 12.69], [-8.95, 2.55, 13.23], [-6.24, 0.01, 13.55], [-7.24, 3.25, 14.09], [-9.93, 1.27, 14.62], [-9.93, 3.81, 14.8], [-7.24, 0.71, 15.33], [-6.24, 2.55, 15.87], [-8.95, 0.01, 16.19], [-7.95, 3.25, 16.73], [-5.26, 1.27, 17.25], [-5.26, 3.81, 17.44], [-7.95, 0.71, 17.97], [-8.95, 2.55, 18.5], [-6.24, 0.01, 18.83], [-7.24, 3.25, 19.36], [-9.95, 1.25, 19.91], [-9.91, 3.78, 20.07], [-7.27, 0.73, 20.61], [-6.23, 2.57, 21.07], [-8.96, 5.07, 21.41], [-7.78, 3.31, 22.19], [-5.36, 1.28, 22.47], [-5.21, 3.83, 22.63], [-8.11, 0.6, 23.25], [-8.85, 2.45, 23.74], [-6.35, 5.06, 23.92], [-9.65, 3.65, 25.25], [-10.93, 1.09, 25.26], [-15.17, 3.84, 7.05], [-2.56, 1.14, 7.24], [-3.85, 2.55, 8.0], [-1.23, 5.04, 8.16], [-2.32, 3.48, 8.86], [-4.97, 1.27, 9.11], [-4.95, 3.8, 9.65], [-2.3, 0.86, 9.98], [-1.21, 2.54, 10.6], [-3.87, 5.06, 10.89], [-2.86, 3.31, 11.48], [-0.18, 1.26, 11.9], [-0.18, 3.8, 12.22], [-2.89, 0.71, 12.69], [-3.88, 2.55, 13.23], [-1.18, 0.01, 13.55], [-2.17, 3.25, 14.09], [-4.87, 1.27, 14.62], [-4.87, 3.81, 14.8], [-2.17, 0.71, 15.33], [-1.18, 2.55, 15.87], [-3.88, 0.01, 16.19], [-2.89, 3.25, 16.73], [-0.19, 1.27, 17.25], [-0.19, 3.81, 17.44], [-2.89, 0.71, 17.97], [-3.88, 2.55, 18.5], [-1.18, 0.01, 18.83], [-2.17, 3.25, 19.36], [-4.89, 1.27, 19.9], [-4.82, 3.8, 20.07], [-2.21, 0.77, 20.59], [-1.19, 2.54, 21.14], [-3.92, 0.06, 21.44], [-2.65, 3.53, 22.32], [-0.25, 1.22, 22.6], [-0.1, 3.75, 22.69], [-2.99, 0.92, 23.08], [-4.09, 2.5, 23.77], [-1.47, 4.86, 23.81], [-3.09, 3.69, 25.17], [-4.85, 1.03, 25.17], [-10.1, 3.84, 7.05], [-12.68, 1.14, 7.24], [-13.98, 2.55, 8.0], [-11.36, 5.04, 8.16], [-12.45, 3.48, 8.86], [-15.1, 1.27, 9.11], [-15.08, 3.8, 9.65], [-12.43, 0.86, 9.98], [-11.34, 2.54, 10.6], [-14.0, 5.06, 10.89], [-12.99, 3.31, 11.48], [-10.31, 1.26, 11.9], [-10.31, 3.8, 12.22], [-13.02, 0.71, 12.69], [-14.01, 2.55, 13.23], [-11.31, 0.01, 13.55], [-12.3, 3.25, 14.09], [-15.0, 1.27, 14.62], [-15.0, 3.81, 14.8], [-12.3, 0.71, 15.33], [-11.31, 2.55, 15.87], [-14.01, 0.01, 16.19], [-13.02, 3.25, 16.73], [-10.32, 1.27, 17.25], [-10.32, 3.81, 17.44], [-13.02, 0.71, 17.97], [-14.01, 2.55, 18.5], [-11.31, 0.01, 18.83], [-12.3, 3.25, 19.36], [-15.01, 1.27, 19.94], [-14.98, 3.8, 20.12], [-12.35, 0.75, 20.62], [-11.3, 2.53, 21.11], [-14.05, 0.03, 21.47], [-12.77, 3.52, 22.28], [-10.33, 1.22, 22.5], [-10.23, 3.72, 22.61], [-13.02, 0.89, 23.18], [-14.05, 2.51, 23.81], [-11.46, 4.87, 23.74], [-12.55, 3.61, 25.1], [-1.9, 1.1, 25.39], [-1.88, 1.1, 37.75], [-3.4, 1.94, 35.59], [-1.88, 2.79, 34.41], [-1.88, 1.08, 33.25], [-3.4, 1.92, 31.07], [-1.86, 1.09, 28.93], [-1.86, 2.78, 27.77], [-3.34, 1.94, 26.58], [-4.92, 1.1, 37.75], [-6.44, 1.94, 35.59], [-4.92, 2.79, 34.41], [-4.92, 1.08, 33.25], [-6.44, 1.92, 31.07], [-4.95, 1.09, 28.86], [-4.91, 2.79, 27.69], [-6.4, 1.94, 26.42], [-3.4, 3.65, 37.75], [-4.92, 4.49, 35.59], [-3.4, 0.24, 34.41], [-3.4, 3.62, 33.25], [-4.92, 4.46, 31.07], [-3.41, 3.62, 28.91], [-3.4, 0.25, 27.78], [-4.85, 4.51, 26.52], [-7.96, 1.1, 37.75], [-9.48, 1.94, 35.59], [-7.96, 2.79, 34.41], [-7.96, 1.08, 33.25], [-9.48, 1.92, 31.07], [-7.93, 1.08, 28.83], [-7.96, 2.78, 27.67], [-9.56, 1.97, 26.61], [-6.44, 3.65, 37.75], [-7.96, 4.49, 35.59], [-6.44, 0.24, 34.41], [-6.44, 3.62, 33.25], [-7.96, 4.46, 31.07], [-6.44, 3.63, 28.82], [-6.43, 0.25, 27.65], [-8.03, 4.43, 26.48], [-11.0, 1.1, 37.75], [-12.52, 1.94, 35.59], [-11.0, 2.79, 34.41], [-11.0, 1.08, 33.25], [-12.52, 1.92, 31.07], [-11.01, 1.08, 28.92], [-11.01, 2.79, 27.78], [-12.47, 1.97, 26.55], [-9.48, 3.65, 37.75], [-11.0, 4.49, 35.59], [-9.48, 0.24, 34.41], [-9.48, 3.62, 33.25], [-11.0, 4.46, 31.07], [-9.46, 3.63, 28.9], [-9.48, 0.24, 27.74], [-10.99, 4.49, 26.6], [-14.03, 1.1, 37.75], [-0.36, 1.94, 35.59], [-14.04, 2.79, 34.41], [-14.04, 1.08, 33.25], [-0.36, 1.92, 31.07], [-14.03, 1.09, 28.86], [-14.03, 2.79, 27.71], [-0.4, 1.9, 26.5], [-12.51, 3.65, 37.75], [-14.04, 4.49, 35.59], [-12.52, 0.24, 34.41], [-12.52, 3.62, 33.25], [-14.04, 4.46, 31.07], [-12.53, 3.64, 28.89], [-12.53, 0.25, 27.71], [-14.03, 4.44, 26.5], [-0.36, 3.65, 37.75], [-1.88, 4.49, 35.59], [-0.36, 0.24, 34.41], [-0.36, 3.62, 33.25], [-1.88, 4.46, 31.07], [-0.34, 3.62, 28.88], [-0.34, 0.24, 27.74], [-1.9, 4.51, 26.65]], "relaxed_positions_A": [[-5.04, 3.84, 7.05], [-7.62, 1.14, 7.24], [-8.91, 2.55, 8.0], [-6.3, 5.04, 8.16], [-7.39, 3.48, 8.86], [-10.03, 1.27, 9.11], [-10.02, 3.8, 9.65], [-7.36, 0.86, 9.98], [-6.28, 2.54, 10.6], [-8.94, 5.06, 10.89], [-7.92, 3.31, 11.48], [-5.24, 1.26, 11.9], [-5.25, 3.8, 12.22], [-7.95, 0.71, 12.69], [-8.95, 2.55, 13.23], [-6.24, 0.01, 13.55], [-7.24, 3.25, 14.09], [-9.93, 1.27, 14.62], [-9.93, 3.81, 14.8], [-7.24, 0.71, 15.33], [-6.24, 2.55, 15.87], [-8.95, 0.01, 16.19], [-7.95, 3.25, 16.73], [-5.26, 1.27, 17.25], [-5.26, 3.81, 17.44], [-7.95, 0.71, 17.97], [-8.95, 2.55, 18.5], [-6.24, 0.01, 18.83], [-7.24, 3.25, 19.36], [-9.93, 1.23, 19.86], [-9.95, 3.75, 20.1], [-7.21, 0.67, 20.61], [-6.23, 2.57, 21.1], [-8.91, 4.95, 21.43], [-7.88, 3.13, 22.09], [-5.27, 1.34, 22.47], [-5.24, 3.9, 22.64], [-8.0, 0.48, 23.25], [-8.94, 2.27, 23.72], [-6.21, 5.23, 24.02], [-9.08, 3.54, 25.34], [-10.4, 1.06, 25.13], [-15.17, 3.84, 7.05], [-2.56, 1.14, 7.24], [-3.85, 2.55, 8.0], [-1.23, 5.04, 8.16], [-2.32, 3.48, 8.86], [-4.97, 1.27, 9.11], [-4.95, 3.8, 9.65], [-2.3, 0.86, 9.98], [-1.21, 2.54, 10.6], [-3.87, 5.06, 10.89], [-2.86, 3.31, 11.48], [-0.18, 1.26, 11.9], [-0.18, 3.8, 12.22], [-2.89, 0.71, 12.69], [-3.88, 2.55, 13.23], [-1.18, 0.01, 13.55], [-2.17, 3.25, 14.09], [-4.87, 1.27, 14.62], [-4.87, 3.81, 14.8], [-2.17, 0.71, 15.33], [-1.18, 2.55, 15.87], [-3.88, 0.01, 16.19], [-2.89, 3.25, 16.73], [-0.19, 1.27, 17.25], [-0.19, 3.81, 17.44], [-2.89, 0.71, 17.97], [-3.88, 2.55, 18.5], [-1.18, 0.01, 18.83], [-2.17, 3.25, 19.36], [-4.87, 1.28, 19.87], [-4.82, 3.82, 20.06], [-2.18, 0.76, 20.57], [-1.18, 2.56, 21.16], [-3.91, 0.08, 21.45], [-2.67, 3.58, 22.27], [-0.16, 1.27, 22.6], [-0.11, 3.76, 22.63], [-2.9, 1.02, 23.06], [-4.09, 2.6, 23.82], [-1.43, 4.9, 23.73], [-2.79, 3.65, 25.12], [-4.54, 1.02, 25.2], [-10.1, 3.84, 7.05], [-12.68, 1.14, 7.24], [-13.98, 2.55, 8.0], [-11.36, 5.04, 8.16], [-12.45, 3.48, 8.86], [-15.1, 1.27, 9.11], [-15.08, 3.8, 9.65], [-12.43, 0.86, 9.98], [-11.34, 2.54, 10.6], [-14.0, 5.06, 10.89], [-12.99, 3.31, 11.48], [-10.31, 1.26, 11.9], [-10.31, 3.8, 12.22], [-13.02, 0.71, 12.69], [-14.01, 2.55, 13.23], [-11.31, 0.01, 13.55], [-12.3, 3.25, 14.09], [-15.0, 1.27, 14.62], [-15.0, 3.81, 14.8], [-12.3, 0.71, 15.33], [-11.31, 2.55, 15.87], [-14.01, 0.01, 16.19], [-13.02, 3.25, 16.73], [-10.32, 1.27, 17.25], [-10.32, 3.81, 17.44], [-13.02, 0.71, 17.97], [-14.01, 2.55, 18.5], [-11.31, 0.01, 18.83], [-12.3, 3.25, 19.36], [-15.03, 1.31, 19.9], [-14.98, 3.84, 20.1], [-12.37, 0.78, 20.46], [-11.36, 2.47, 21.19], [-14.04, 0.11, 21.46], [-12.74, 3.8, 22.26], [-10.23, 1.13, 22.39], [-10.27, 3.65, 22.77], [-12.7, 1.36, 22.8], [-13.9, 2.67, 23.82], [-11.57, 5.03, 23.76], [-12.15, 3.47, 25.08], [-1.47, 1.05, 25.36], [-1.46, 1.0, 37.75], [-2.98, 1.84, 35.59], [-1.46, 2.68, 34.42], [-1.46, 0.98, 33.25], [-2.98, 1.81, 31.07], [-1.45, 0.99, 28.91], [-1.45, 2.69, 27.75], [-2.95, 1.87, 26.56], [-4.5, 1.0, 37.75], [-6.02, 1.84, 35.59], [-4.5, 2.68, 34.42], [-4.5, 0.98, 33.25], [-6.02, 1.81, 31.07], [-4.5, 1.01, 28.88], [-4.5, 2.71, 27.7], [-6.0, 1.85, 26.52], [-2.98, 3.54, 37.75], [-4.5, 4.38, 35.59], [-2.98, 0.14, 34.42], [-2.98, 3.52, 33.25], [-4.5, 4.36, 31.07], [-2.98, 3.54, 28.9], [-2.98, 0.16, 27.75], [-4.46, 4.46, 26.52], [-7.54, 1.0, 37.75], [-9.06, 1.84, 35.59], [-7.54, 2.68, 34.42], [-7.54, 0.98, 33.25], [-9.06, 1.81, 31.07], [-7.53, 0.99, 28.88], [-7.53, 2.69, 27.73], [-9.09, 1.86, 26.62], [-6.02, 3.54, 37.75], [-7.54, 4.38, 35.59], [-6.02, 0.14, 34.42], [-6.02, 3.52, 33.25], [-7.54, 4.36, 31.07], [-6.01, 3.55, 28.86], [-6.02, 0.17, 27.73], [-7.6, 4.34, 26.57], [-10.57, 1.0, 37.75], [-12.1, 1.84, 35.59], [-10.58, 2.68, 34.42], [-10.58, 0.98, 33.25], [-12.1, 1.81, 31.07], [-10.6, 0.98, 28.89], [-10.59, 2.69, 27.73], [-12.07, 1.9, 26.49], [-9.05, 3.54, 37.75], [-10.58, 4.38, 35.59], [-9.06, 0.14, 34.42], [-9.06, 3.52, 33.25], [-10.58, 4.36, 31.07], [-9.07, 3.53, 28.92], [-9.06, 0.14, 27.75], [-10.53, 4.4, 26.55], [-13.61, 1.0, 37.75], [0.06, 1.84, 35.59], [-13.62, 2.68, 34.42], [-13.62, 0.98, 33.25], [0.06, 1.81, 31.07], [-13.6, 1.0, 28.83], [-13.61, 2.7, 27.69], [0.0, 1.81, 26.54], [-12.09, 3.54, 37.75], [-13.62, 4.38, 35.59], [-12.1, 0.14, 34.42], [-12.1, 3.52, 33.25], [-13.62, 4.36, 31.07], [-12.1, 3.55, 28.85], [-12.1, 0.15, 27.67], [-13.59, 4.36, 26.46], [0.06, 3.54, 37.75], [-1.46, 4.38, 35.59], [0.06, 0.14, 34.42], [0.06, 3.52, 33.25], [-1.46, 4.36, 31.07], [0.08, 3.54, 28.86], [0.08, 0.14, 27.69], [-1.49, 4.41, 26.6]], "largest_force_eV_per_A": 0.046}, "notes_on_the_results": {"warnings": ["ZrO₂'s bare levels, and so the dipole, are those of its partly filled plane, and may be far from a real surface's. So may the line-up, where the crystals hardly bond.", "The joined cell has rearranged, moving an atom of O in ZrO₂ by 2.0 Å, and another search could end elsewhere.", "The crystals have begun to react or mix, and the values include that. These atoms have lost at least half of their shortest bonds to their own crystal, and are bonded to the other: 2 O of ZrO₂ (from Zr to Ti)."]}, "run_times": ["structure search with the learned potential PET-MAD and D3 (206 atoms): 377 s on 16 vCPUs (AMD EPYC).", "r²SCAN+rVV10 potentials and edges of a bulk crystal in our DFT code (12 atoms): 8 s on 16 vCPUs (Intel Xeon).", "HSE06 band edges of a bulk crystal in our DFT code (12 atoms): 8 s on 16 vCPUs (AMD EPYC).", "r²SCAN+rVV10 relaxation of a slab in our DFT code, 3 runs (80 to 206 atoms): 170 to 3,674 s each on 16 vCPUs (Intel Xeon).", "r²SCAN+rVV10 single point of a slab in our DFT code, 3 runs (80 to 206 atoms): 82 to 521 s each on 16 vCPUs (Intel Xeon)."]}